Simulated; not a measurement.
{"formula": "YRuGeSi", "space_group": "P2_1/m", "property": "orbital make-up of the electronic states", "method": {"name": "r²SCAN, with Löwdin's projections of the states", "program": "our DFT code", "known_error": "In our tests on 61 crystals, our DFT code and VASP agreed within 0.05 eV on a centre and 1 point on a share nine times in ten, but another choice of orbitals often changes a share by 10 to 60% of itself, and typically moves a centre by 0.1 eV, or by 0.3 for an early metal's d and 0.7 for a metal's p."}, "notes": ["Our DFT code projects the states on free atoms' orbitals, made orthogonal by Löwdin's method, and our own script averages over energy, so counts and shares are approximate.", "A shell's centre is the mean energy of the middle 80% of its filled states, over all its element's atoms, and its marks are the means around their 10% and 90% points. Its count includes its share of the bonds, so a formally empty shell has one too.", "Energies are from the Fermi level, and states are counted down to −12 eV, or −17 for Y 4d, Ge 4s, Ge 4p and Si 3p. A shell may have gaps between its marks, so its centre is a mean and needn't be a level. Weight in a distant band can pull a mark far out, and the centre too.", "Densities of states are of both spins, and are converged to about 5%, except beside narrow peaks and in dips. Those at the Fermi level are averaged over about 0.1 eV, so beside a steep edge they take in its tail.", "The rest of the states lies in shells that aren't named, such as most elements' outer s, or in no orbital, as between the atoms. Most metals' empty p shells aren't projected on, so their neighbours' counts and shares take in part of that weight.", "The d shell of Y is wide enough to take in part of the neighbours' states, so its weight in the filled states and at the Fermi level can be too high."], "values": {"filled_shells": {"Y 4d": {"electrons_per_atom": 2.1, "centre_eV": -2.67, "lower_mark_eV": -8.1, "upper_mark_eV": -0.5}, "Ru 4d": {"electrons_per_atom": 7.6, "centre_eV": -2.96, "lower_mark_eV": -5.7, "upper_mark_eV": -1.0}, "Ge 4s": {"electrons_per_atom": 1.3, "centre_eV": -9.19, "lower_mark_eV": -11.2, "upper_mark_eV": -5.3}, "Ge 4p": {"electrons_per_atom": 2.9, "centre_eV": -3.33, "lower_mark_eV": -7.0, "upper_mark_eV": -1.2}, "Si 3p": {"electrons_per_atom": 2.7, "centre_eV": -4.26, "lower_mark_eV": -7.7, "upper_mark_eV": -1.4}}, "states_at_the_fermi_level_per_eV_per_atom": 0.33, "mean_states_per_eV_per_atom_in_ranges_from_the_fermi_level": {"−1.5 to 0 eV": 0.51, "−0.3 to 0 eV": 0.32, "0 to 0.3 eV": 0.31, "0 to 1.5 eV": 0.44}, "shares_at_the_fermi_level_percent": {"Y 4d": 37, "Ru 4d": 28, "Ge 4p": 13, "Si 3p": 12, "Ge 4s": 2, "the rest": 8}, "states_at_the_fermi_level_per_eV_per_atom_of_its_element": {"Y 4d": 0.49, "Ru 4d": 0.37, "Ge 4s": 0.024, "Ge 4p": 0.18, "Si 3p": 0.16}}, "structure": {"cell": {"a": 4.407, "b": 4.082, "c": 8.277, "beta": 101.05}, "sites": [["Y", "2e", 0.1048, 0.25, 0.2087], ["Ru", "2e", 0.3798, 0.25, 0.609], ["Ge", "2e", 0.4355, 0.25, 0.9045], ["Si", "2e", 0.8347, 0.25, 0.506]], "relaxed_in": "r²SCAN", "starting_structure": "a guess, made by putting other elements into another crystal's structure, and relaxing or resizing it with learned potentials"}, "ground_state": {"method": "r²SCAN", "program": "our DFT code", "energy_above_hull_meV_per_atom": 0, "magnetic_order": "none"}, "notes_on_the_results": {"notes": ["Within 1.5 eV of the Fermi level the density of states, per eV and atom and averaged over about 0.1 eV, is highest (0.83) at +1.25 eV. Within 1.5 eV of the Fermi level it is lowest (0.24) at +0.85 eV."]}, "run_times": {"this_property": ["Our DFT code, r²SCAN single point with density of states (8 atoms, 360 k-points, 1,920-point k-mesh for the density of states): 26 s on 16 vCPUs (Intel Xeon)."]}}